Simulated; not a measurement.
{"series": "The size of P on a site of O in crystals with a gap, at the charge 0", "what_changes": "the host", "about": "These values are gathered from the members' own records, and the series may have further members that aren't given here. A pair of members is compared in the methods that have both. The methods disagree on it if two put it in opposite orders, each by more than any stated margin, and it's otherwise too close to tell if one is within that margin. Signs are counted likewise. A percentage is null where the mean size is within the margin. Agreement between methods doesn't show that they're right.", "quantities": [{"quantity": "the relaxation volume, in Å³", "methods_and_checks": ["Plane-wave PAW DFT, from supercells' stresses, with each method on its own lattice. Against measurements, and as a share of their mean size, HSE06 missed the volumes of 12 dopants in Si, Ge, GaAs and diamond by 20% on average, the pressure shifts of 16 levels in Si, Ge, GaAs and InP by 19%, and the traceless dipoles of 6 defects in Si and diamond by 26%, with every clear sign right. Most of those levels' shifts are largely the band's own. No other host was checked, and so no oxide or nitride."], "members": [{"member": "rock-salt MgO", "HSE06": 20.7, "DD-r²SCAN": 20.5, "r²SCAN": 20.9}, {"member": "wurtzite ZnO", "HSE06": 13.8, "DD-r²SCAN": 13.5, "r²SCAN": 13.0}, {"member": "α-Al2O3", "HSE06": 16.5, "DD-r²SCAN": 16.3, "r²SCAN": 16.7}, {"member": "α-quartz", "note": "This volume may depend on the supercell."}]}]}